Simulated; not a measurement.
{"formula": "FrBeF3", "space_group": "Pnma", "property": "effective masses", "method": {"name": "r²SCAN without spin–orbit coupling or phonons, as the bare bands' conductivity masses, averaged over each edge's carriers at 300 K", "program": "The DFT code and BoltzTraP2 26.3.1"}, "notes": ["A carrier's mass is the harmonic mean over directions.", "The distance to the next band is the least at one k-point, among the states within 0.1 eV of the edge.", "Spin–orbit coupling on its heavy atoms can change the masses markedly.", "Coordinates of k are in the reciprocal axes of the conventional cell.", "The remaining notes are on the crystal's structure and ground state.", "Nearly all the compounds of Fr from which the hull is built are copies of like elements' compounds, so a missing competing phase is likelier than usual.", "The gap of a halide in r²SCAN is typically 25 to 35% too narrow, by our tests.", "With spin–orbit coupling a gap in r²SCAN is usually too narrow, so it needn't be nearer the real one than the gap without."], "caution": "Some of these results are doubtful; see the notes after them.", "structure": {"cell": {"a": 4.893, "b": 6.187, "c": 12.737}, "sites": [["Fr", "4c", 0.2352, 0.25, 0.1062], ["Be", "4c", 0.3125, 0.25, 0.8196], ["F", "4c", 0.1274, 0.25, 0.7169], ["F", "8d", 0.2379, 0.5441, 0.3811]], "relaxed_in": "r²SCAN", "starting_structure": "a guess, made by putting other elements into another crystal's structure, with its cell estimated from like compounds, by learned potentials and a fit to DFT's volumes"}, "values": {"electron_mass_mₑ": 0.46, "electron_masses_by_direction_mₑ": {"along c": 0.41, "along a": 0.48, "along b": 0.5}, "electron_density_of_states_mass_mₑ": 0.46, "effective_density_of_conduction_states_at_300_K_per_cm3": 7.8e+18, "conduction_bottom_at": "Γ", "distance_to_the_next_conduction_band_eV": 1.09, "hole_mass_mₑ": 6.4, "hole_masses_by_direction_mₑ": {"along b": 3.4, "along a": 7.7, "along c": 24}, "hole_density_of_states_mass_mₑ": 11, "effective_density_of_valence_states_at_300_K_per_cm3": 9.3e+20, "valence_top_at": "near k = (0, 0.47, 0)", "distance_to_the_next_valence_band_eV": 0.0}, "ground_state": {"method": "r²SCAN", "program": "dft", "energy_above_hull_meV_per_atom": 2, "magnetic_order": "none"}, "notes_on_the_results": {"on_the_method": {"known_error": "We have no test on bands as narrow as its holes', whose masses depend strongly on the functional, and whose real carriers often hop as small polarons, while in our tests the electrons' masses of 12 semiconductors were 8% off HSE06's."}}, "run_times": {"this_property": ["r²SCAN single point with band energies, 6 runs (20 atoms, 24 k-points): from 5 s (bands at 31 k-points) to 1.8 min (bands at 320 k-points) on 16 vCPUs, summing to 4.2 min.", "r²SCAN single point with band energies (20 atoms, 24 k-points, bands at 1 k-point): 7 s on 4 vCPUs (AMD EPYC).", "BoltzTraP2, band interpolation and Boltzmann transport (20 atoms, 13 bands, 463 irreducible k-points): 15 s on 4 vCPUs (Intel Xeon).", "Together these used 68 vCPU-minutes."]}}